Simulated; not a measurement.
{"property": "nucleation of a metal on a surface: a small cluster, flat against heaped", "metal": "Zn", "atoms": 3, "substrate": "Si(100)-(2×1), with one H on each dimer atom", "series": ["Zn clusters on Si(100)-(2×1), with one H on each dimer atom, by the number of atoms", "Clusters of 3 atoms on Si(100)-(2×1), with one H on each dimer atom, by the metal", "Clusters of 3 Zn atoms, by the substrate"], "slab": "The slab was cut from the bulk crystal, with 7 atomic layers and an H-capped back. The lowest 2 layers and their H are held. Its cell has 80 atoms. This is the flat monohydride, whereas a wafer that was last cleaned in HF is rougher and richer in H.", "method": "Plane-wave PAW DFT, with a dipole correction, a 2×2 k-mesh shifted off Γ and 0.03 eV of Gaussian smearing, from which the energies are extrapolated to none. r²SCAN+rVV10 (cutoff 510 eV) chose the structures. PBEsol (510 eV) and rev-vdW-DF2 (510 eV) relaxed those again wherever they give a value, with no wider search. All are on r²SCAN+rVV10's lattice. In the DFT code each final energy had a search for lower electronic states with collinear spins, which doesn't try every magnetic order. There is no spin–orbit, zero-point or thermal term, and no vibrations were calculated. The free atom is in each method's lowest state, which needn't be the real atom's.", "search": "The learned potentials PET-MAD-S v1.6.0 and PET-OMat-S v1.0.0 (with D3) and a third one relaxed 434 random, grown and altered starts, some of them as deep as the lone adatom, and any that split or came within 4.3 Å of its periodic image was dropped. r²SCAN+rVV10 at 450 eV on a 1×1 k-mesh shifted off Γ began to relax 29 of their low structures, and went on with 11, of which 2 had the full settings. A potential also chose some of the relaxations' steps, but every structure here ends on DFT's own forces (at most 0.06 eV/Å, or 0.08 in the other relaxed methods).", "definitions": "A cluster is heaped if an atom sits on top of others, or stands over 1.2 Å above one and clearly further from the slab, so an upright one counts. Any other is called flat, and can be tilted, puckered or even three-dimensional. Either may be a saddle. One under which a bond of the slab has parted counts apart, as reacted. Reactions, alloying and defects weren't searched for. But for their difference, the energies are of the lower of flat and heaped, and a positive binding is a gain.", "known_errors": "This method missed our own marks against measurements. In r²SCAN+rVV10, dimers' binding on metals had a median error of 47% (0.09 eV; always guessing the measured median gives 34%), too strong in 6 of 14, with the right sign in 10 of 11 changes over 0.1 eV. Lone atoms' binding, nearly all on metals, had a median error of 26% (0.53 eV; always guessing the measured median gives 15%), too strong in 21 of 26, with the right sign in 48 of 62 changes over 0.1 eV. Whether the flat cluster of six is the lower gave the observed wetting in 50 of 59 pairs, and wrongly said 'wets' in 9 and 'does not wet' in 0, while guessing that metals alone are wetted gets 50. No nitride, silica or passivated face was among these. A search of twice the effort from another seed, on 25 random pairs of this sort, ended over 0.1 eV lower for 8 of 129 structures and as much higher for 1 (by at most 1.2 eV, or 11% of that one's binding against free atoms). It found 6 forms that the first hadn't, and missed 3. With a denser mesh (and a metal one layer thicker) or a wider sheet, the binding per atom of 12 clusters of four against free atoms moved by at most 0.09 eV (2%). Heaped less flat moved by at most 0.11 eV (10% of its mean size), but for one case whose new search missed the lowest heap, by 2.0 eV.", "doubts": ["Some of these results are doubtful; see the notes after them."], "energies_eV": {"heaped less flat, for the whole cluster (positive if flat is lower)": {"r²SCAN+rVV10": -0.08, "PBEsol": 0.13, "rev-vdW-DF2": -0.19}, "binding per atom, against lone adatoms": {"r²SCAN+rVV10": 0.19, "PBEsol": 0.19, "rev-vdW-DF2": 0.1}, "binding of the last atom, against a lone adatom": {"r²SCAN+rVV10": 0.35, "PBEsol": 0.34, "rev-vdW-DF2": 0.21}, "energy per atom over the bulk metal": {"r²SCAN+rVV10": 1.22, "PBEsol": 1.02, "rev-vdW-DF2": 0.85}, "binding per atom, against free atoms": {"r²SCAN+rVV10": 0.47, "PBEsol": 0.56, "rev-vdW-DF2": 0.25}}, "agreement_on_the_sign": {"heaped less flat, for the whole cluster (positive if flat is lower)": "the methods disagree", "binding per atom, against lone adatoms": "all 3 methods agree"}, "structures_in_r²SCAN+rVV10": {"surface_cell_ang": [[10.87, 0.0], [0.0, 10.87]], "flat": {"shape": "a line", "raised_atoms": 0, "distances_between_neighbours_ang": [2.59, 2.59], "each_atom's_nearest_in_the_slab_ang": ["Si 2.77, Si 2.77, Si 3.14, H 3.17, H 3.17, H 3.18", "H 2.67, H 2.67, Si 2.89, Si 2.89, Si 2.93, Si 2.93", "H 2.67, H 2.67, Si 2.89, Si 2.89, Si 2.93, Si 2.93"], "heights_over_the_clean_slab's_highest_atom_but_H_ang": [0.71, 0.53, 0.53], "largest_move_of_a_slab_atom_but_H_ang": 0.18, "bader_charge_e": 0.35, "atoms'_Hirshfeld_moments_muB": [0.0, 0.0, 0.0], "moment_of_the_cell_muB": 0.0, "highest_filled_and_lowest_empty_level_on_the_mesh_from_the_vacuum_eV": [-4.39, -3.52], "binding_within_the_cluster_lifted_off_and_frozen_eV": 0.11, "binding_of_that_frozen_cluster_to_the_slab_eV": 1.22, "distance_to_its_periodic_image_ang": 8.1, "atoms_from_its_middle_ang": ["Zn 0.00 0.00 0.12", "Zn -1.83 -1.83 -0.06", "Zn 1.83 1.83 -0.06"], "nearest_slab_atoms_ang": ["H -3.06 0.34 0.89", "H 0.34 -3.06 0.89", "H -0.34 3.06 0.89", "H 3.06 -0.34 0.89", "Si -1.46 1.46 -1.72", "Si 1.46 -1.46 -1.72", "Si 4.09 1.27 -1.77", "Si 1.27 4.09 -1.77", "Si -1.27 -4.09 -1.77", "Si -4.09 -1.27 -1.77", "Si 0.63 -3.35 -0.55", "Si -3.35 0.63 -0.55", "Si 3.35 -0.64 -0.55", "Si -0.64 3.35 -0.55", "Si 0.00 0.00 -3.01", "Si 2.69 2.69 -3.08", "Si -2.69 -2.69 -3.08"]}, "heaped": {"shape": "planar", "raised_atoms": 1, "distances_between_neighbours_ang": [2.63, 2.63, 2.65], "each_atom's_nearest_in_the_slab_ang": ["H 2.89, H 2.89", "H 2.77, H 2.77, Si 2.93, Si 2.94, Si 3.18, Si 3.18", "H 2.77, H 2.77, Si 2.93, Si 2.94, Si 3.18, Si 3.18"], "heights_over_the_clean_slab's_highest_atom_but_H_ang": [3.14, 0.87, 0.87], "largest_move_of_a_slab_atom_but_H_ang": 0.12, "bader_charge_e": 0.21, "atoms'_Hirshfeld_moments_muB": [0.0, 0.0, 0.0], "moment_of_the_cell_muB": 0.0, "highest_filled_and_lowest_empty_level_on_the_mesh_from_the_vacuum_eV": [-4.97, -3.67], "binding_within_the_cluster_lifted_off_and_frozen_eV": 0.46, "binding_of_that_frozen_cluster_to_the_slab_eV": 0.94, "distance_to_its_periodic_image_ang": 9.2, "atoms_from_its_middle_ang": ["Zn 0.00 0.00 1.51", "Zn -0.94 -0.94 -0.76", "Zn 0.94 0.94 -0.76"], "nearest_slab_atoms_ang": ["H -1.67 1.67 -0.17", "H 1.67 -1.67 -0.17", "Si 0.08 -2.78 -2.80", "Si 2.78 -0.08 -2.80", "Si -0.08 2.78 -2.80", "Si -2.78 0.09 -2.80", "Si -1.95 1.95 -1.62", "Si 1.95 -1.95 -1.62", "H -1.24 -4.23 -0.22", "H -4.23 -1.24 -0.22", "H 4.23 1.24 -0.22", "H 1.24 4.23 -0.22", "Si -1.35 -1.35 -4.08", "Si 1.35 1.35 -4.08"]}}, "lone_adatom": {"binding_against_the_free_atom_eV": {"r²SCAN+rVV10": 0.27, "PBEsol": 0.37, "rev-vdW-DF2": 0.16}, "in_r²SCAN+rVV10": {"each_atom's_nearest_in_the_slab_ang": ["H 2.95, H 2.95, H 2.95, H 2.95, Si 2.98, Si 2.98"], "heights_over_the_clean_slab's_highest_atom_but_H_ang": [1.02], "largest_move_of_a_slab_atom_but_H_ang": 0.05, "bader_charge_e": 0.1, "atoms'_Hirshfeld_moments_muB": [0.0], "moment_of_the_cell_muB": 0.0, "highest_filled_and_lowest_empty_level_on_the_mesh_from_the_vacuum_eV": [-5.24, -3.57]}}, "free_atom's_unpaired_electrons": {"r²SCAN+rVV10": 0.0, "PBEsol": 0.0, "rev-vdW-DF2": 0.0, "HSE06+D3(BJ)": 0.0}, "bulk_metal_cohesive_energy_eV": {"r²SCAN+rVV10": 1.69, "PBEsol": 1.58, "rev-vdW-DF2": 1.1}, "clean_slab_in_r²SCAN+rVV10": {"band_edges_from_the_vacuum_on_a_2x2_mesh_through_Gamma_eV": [-5.19, -3.77]}, "other_runs": "Those of the lone adatom, the clean slab and the other references are in this pair's record of two atoms, and each smaller cluster's in its own.", "notes_on_the_results": {"doubts": ["The lone adatom is only metastable. A separate search found one that stretches or opens a bond of the surface, and is more strongly bound by 0.26 eV in r²SCAN+rVV10 (48% of its binding).", "The program questioned the state or energy of the lone adatom in HSE06+D3(BJ) (dispersion_reference_change)."]}, "run_times": ["relaxations with a learned potential, and not DFT, 4 runs (83 atoms): 1 to 23 s each on one shared H100.", "search for a cluster's structures on the learned potential PET-MAD-S v1.6.0 (83 atoms): 456 s on 8 vCPUs (AMD EPYC).", "search for a cluster's structures on the learned potential PET-OMat-S v1.0.0 (83 atoms): 183 s on 8 vCPUs (Intel Xeon).", "r²SCAN+rVV10 points of a first look at a cluster, in the DFT code, 2 runs (83 atoms): 10 to 14 s each on one H100.", "r²SCAN+rVV10 points of a first look at a cluster (first steps chosen on PET-MAD-S v1.6.0, corrected to them), in the DFT code, 14 runs (83 atoms): 17 to 28 s each on one H100.", "r²SCAN+rVV10 points of a first look at a cluster (first steps chosen on PET-OMat-S v1.0.0, corrected to them), in the DFT code, 12 runs (83 atoms): 16 to 32 s each on one H100.", "r²SCAN+rVV10 points that relax a cluster (first steps chosen on PET-MAD-S v1.6.0, corrected to them), in the DFT code, 5 runs (83 atoms): 18 to 22 s each on one H100.", "r²SCAN+rVV10 points that relax a cluster (first steps chosen on PET-OMat-S v1.0.0, corrected to them), in the DFT code, 4 runs (83 atoms): 16 to 25 s each on one H100.", "r²SCAN+rVV10 points that relax a cluster, in the DFT code (83 atoms): 9 s on one H100.", "r²SCAN+rVV10 points that relax a cluster, with the search for lower states (first steps chosen on PET-MAD-S v1.6.0, corrected to them), in the DFT code (83 atoms): 25 s on one H100.", "r²SCAN+rVV10 points that relax a cluster, with the search for lower states (first steps chosen on PET-OMat-S v1.0.0, corrected to them), in the DFT code (83 atoms): 20 s on one H100.", "search for a cluster's structures at the lone adatom's depth, on the learned potential PET-MAD-S v1.6.0, 2 runs (83 atoms): 66 to 146 s each on 16 vCPUs (AMD EPYC, Intel Xeon).", "search for a cluster's structures at the lone adatom's depth, on the learned potential PET-OMat-S v1.0.0, 2 runs (83 atoms): 49 to 95 s each on 16 vCPUs (AMD EPYC, Intel Xeon).", "PBEsol points that relax a cluster, with the search for lower states (first steps chosen on PET-MAD-S v1.6.0, corrected to them), in the DFT code (83 atoms): 20 s on one H100.", "rev-vdW-DF2 points that relax a cluster, with the search for lower states (first steps chosen on PET-MAD-S v1.6.0, corrected to them), in the DFT code (83 atoms): 23 s on one H100.", "r²SCAN+rVV10 single points of a cluster lifted off its slab, with the search for lower states, in the DFT code, 2 runs (3 atoms): 9 to 10 s each on one H100.", "PBEsol points that relax a cluster, with the search for lower states (first steps chosen on PET-OMat-S v1.0.0, corrected to them), in the DFT code (83 atoms): 18 s on one H100.", "rev-vdW-DF2 points that relax a cluster, with the search for lower states (first steps chosen on PET-OMat-S v1.0.0, corrected to them), in the DFT code (83 atoms): 20 s on one H100."]}